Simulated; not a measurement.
{"property": "nucleation of a metal on a surface: a small cluster", "metal": "Pt", "atoms": 2, "substrate": "bare GaAs(110)", "series": ["Pt clusters on bare GaAs(110), by the number of atoms", "Clusters of 2 atoms on bare GaAs(110), by the metal", "Clusters of 2 Pt atoms, by the substrate"], "slab": "The slab was cut from the bulk crystal, with 5 atomic layers and a bare, relaxed back. The lowest 2 are held. Its cell has 60 atoms.", "method": "Plane-wave PAW DFT, with a dipole correction, a 2×2 k-mesh shifted off Γ and 0.03 eV of Gaussian smearing, from which the energies are extrapolated to none. r²SCAN+rVV10 (cutoff 570 eV) chose the structures. PBEsol (420 eV) and rev-vdW-DF2 (420 eV) relaxed those again wherever they give a value, with no wider search. All are on r²SCAN+rVV10's lattice. HSE06+D3(BJ) (420 eV) gives single points on r²SCAN+rVV10's structures. In the DFT code each final energy had a search for lower electronic states with collinear spins, which doesn't try every magnetic order. There is no spin–orbit, zero-point or thermal term, and no vibrations were calculated. The free atom is in each method's lowest state, which needn't be the real atom's.", "search": "The learned potentials PET-MAD-S v1.6.0 and PET-OMat-S v1.0.0 (with D3) and a third one relaxed 430 random, grown and altered starts, and any that split or came within 4.3 Å of its periodic image was dropped. r²SCAN+rVV10 at 450 eV on a 1×1 k-mesh shifted off Γ began to relax 8 of their low structures, and went on with 4, of which 1 had the full settings. A potential also chose some of the relaxations' steps, but every structure here ends on DFT's own forces (at most 0.06 eV/Å, or 0.08 in the other relaxed methods).", "definitions": "On the learned potentials most of this metal's clusters break bonds of this surface, so flat and heaped ones aren't compared. The energies are of the lowest structure that was met by relaxing clusters onto the surface, and include any reaction, so the binding against free atoms is only a lower bound. A positive binding is a gain.", "known_errors": "This method missed our own marks against measurements. In r²SCAN+rVV10, dimers' binding on metals had a median error of 47% (0.09 eV; always guessing the measured median gives 34%), too strong in 6 of 14, with the right sign in 10 of 11 changes over 0.1 eV. Lone atoms' binding, nearly all on metals, had a median error of 26% (0.53 eV; always guessing the measured median gives 15%), too strong in 21 of 26, with the right sign in 48 of 62 changes over 0.1 eV. Whether the flat cluster of six is the lower gave the observed wetting in 50 of 59 pairs, and wrongly said 'wets' in 9 and 'does not wet' in 0, while guessing that metals alone are wetted gets 50. No nitride, silica or passivated face was among these. A search of twice the effort from another seed, on 5 random pairs of this sort, ended over 0.1 eV lower for 3 of 10 structures and as much higher for 1 (by at most 0.6 eV, or 4% of that one's binding against free atoms).", "doubts": ["Some of these results are doubtful; see the notes after them."], "energies_eV": {"binding per atom, against lone adatoms": {"r²SCAN+rVV10": 0.17, "PBEsol": 0.04, "rev-vdW-DF2": 0.14, "HSE06+D3(BJ)": 0.08}, "energy per atom over the bulk metal": {"r²SCAN+rVV10": 0.87, "PBEsol": 0.74, "rev-vdW-DF2": 0.77}, "binding per atom, against free atoms": {"r²SCAN+rVV10": 5.24, "PBEsol": 5.67, "rev-vdW-DF2": 5.14, "HSE06+D3(BJ)": 4.92}}, "agreement_on_the_sign": {"binding per atom, against lone adatoms": "too close to tell, as a value is within 0.04 eV of zero"}, "structures_in_r²SCAN+rVV10": {"surface_cell_ang": [[11.98, 0.0], [0.0, 11.3]], "lowest": {"shape": "a line", "distances_between_neighbours_ang": [2.81], "each_atom's_nearest_in_the_slab_ang": ["Ga 2.36, As 2.41, Ga 2.60, As 2.67", "Ga 2.42, As 2.46, Ga 2.51, As 2.54, Ga 2.67"], "heights_over_the_clean_slab's_highest_atom_but_H_ang": [-0.38, -0.73], "slab_bonds_parted": {"As–Ga": 1}, "largest_move_of_a_slab_atom_but_H_ang": 1.36, "bader_charge_e": -1.13, "atoms'_Hirshfeld_moments_muB": [0.0, 0.0], "moment_of_the_cell_muB": 0.0, "highest_filled_and_lowest_empty_level_on_the_mesh_from_the_vacuum_eV": [-5.6, -4.21], "binding_within_the_cluster_lifted_off_and_frozen_eV": 2.31, "binding_of_that_frozen_cluster_to_the_slab_eV": 8.17, "distance_to_its_periodic_image_ang": 9.2, "atoms_from_its_middle_ang": ["Pt -1.39 0.05 0.17", "Pt 1.39 -0.05 -0.17"], "nearest_slab_atoms_ang": ["Ga -0.51 0.38 -2.00", "As -0.78 -1.80 1.60", "Ga 3.29 0.27 -1.64", "As 3.15 -1.26 1.04", "Ga 1.16 -2.50 0.30", "As 1.34 1.92 -1.78", "Ga -2.71 -2.19 0.15", "As -2.72 1.62 -1.52"]}}, "states_in_HSE06+D3(BJ)": {"lowest": {"moment_of_the_cell_muB": 0.0, "highest_filled_and_lowest_empty_level_on_the_mesh_from_the_vacuum_eV": [-5.8, -4.02]}, "clean slab": {"band_edges_from_the_vacuum_on_a_2x2_mesh_through_Gamma_eV": [-5.33, -4.0]}}, "lone_adatom": {"binding_against_the_free_atom_eV": {"r²SCAN+rVV10": 5.07, "PBEsol": 5.63, "rev-vdW-DF2": 5.0, "HSE06+D3(BJ)": 4.84}, "in_r²SCAN+rVV10": {"each_atom's_nearest_in_the_slab_ang": ["Ga 2.47, Ga 2.47, Ga 2.62, As 2.64, As 2.67"], "heights_over_the_clean_slab's_highest_atom_but_H_ang": [-0.34], "largest_move_of_a_slab_atom_but_H_ang": 0.31, "bader_charge_e": -0.56, "atoms'_Hirshfeld_moments_muB": [0.0], "moment_of_the_cell_muB": 0.0, "highest_filled_and_lowest_empty_level_on_the_mesh_from_the_vacuum_eV": [-5.23, -3.89]}}, "free_atom's_unpaired_electrons": {"r²SCAN+rVV10": 2.0, "PBEsol": 2.0, "rev-vdW-DF2": 2.0, "HSE06+D3(BJ)": 2.0}, "bulk_metal_cohesive_energy_eV": {"r²SCAN+rVV10": 6.11, "PBEsol": 6.41, "rev-vdW-DF2": 5.9}, "clean_slab_in_r²SCAN+rVV10": {"band_edges_from_the_vacuum_on_a_2x2_mesh_through_Gamma_eV": [-5.17, -4.16]}, "notes_on_the_results": {"doubts": ["An atom of the lowest cluster lies 0.7 Å below the slab's highest atom but H, and so in the surface or a hollow of it.", "On the learned potentials, bonds of the slab parted under 78% of the clusters of four that were let down on it. Such structures are many, so a lower one may well have been missed, for the lone adatom too.", "The program questioned the state or energy of the free atom in PBEsol (fractionally_occupied_shell) and the free atom in rev-vdW-DF2 (fractionally_occupied_shell)."]}, "run_times": ["relaxations with a learned potential, and not DFT, 3 runs (61 to 62 atoms): 5 to 9 s each on one shared H100.", "search for a cluster's structures on the learned potential PET-MAD-S v1.6.0, 2 runs (61 to 62 atoms): 244 to 492 s each on 8 vCPUs (AMD EPYC).", "search for a cluster's structures on the learned potential PET-OMat-S v1.0.0, 2 runs (61 to 62 atoms): 176 to 244 s each on 8 vCPUs (AMD EPYC, Intel Xeon).", "r²SCAN+rVV10 points of a first look at a cluster, in the DFT code, 11 runs (61 to 62 atoms): 104 to 458 s each on 8 vCPUs (AMD EPYC, AMD EPYC 9755, Intel Xeon).", "r²SCAN+rVV10 points of a first look at a cluster (first steps chosen on PET-MAD-S v1.6.0, corrected to them), in the DFT code, 3 runs (61 to 62 atoms): 158 to 540 s each on 8 vCPUs (AMD EPYC, AMD EPYC 9755, Intel Xeon).", "r²SCAN+rVV10 points of a first look at a cluster (first steps chosen on PET-OMat-S v1.0.0, corrected to them), in the DFT code, 2 runs (61 to 62 atoms): 279 to 292 s each on 8 vCPUs (Intel Xeon).", "r²SCAN+rVV10 points that relax a cluster (first steps chosen on PET-MAD-S v1.6.0, corrected to them), in the DFT code, 2 runs (62 atoms): 54 to 299 s each on 8 vCPUs (AMD EPYC, Intel Xeon).", "r²SCAN+rVV10 points that relax a cluster (first steps chosen on PET-OMat-S v1.0.0, corrected to them), in the DFT code, 2 runs (61 to 62 atoms): 34 to 103 s each on 8 vCPUs (AMD EPYC 9755, Intel Xeon).", "r²SCAN+rVV10 points that relax a cluster, with the search for lower states (first steps chosen on PET-MAD-S v1.6.0, corrected to them), in the DFT code (62 atoms): 559 s on 16 vCPUs (Intel Xeon).", "PBEsol points that relax a cluster, with the search for lower states (first steps chosen on PET-MAD-S v1.6.0, corrected to them), in the DFT code (62 atoms): 108 s on 16 vCPUs (AMD EPYC).", "rev-vdW-DF2 points that relax a cluster, with the search for lower states (first steps chosen on PET-MAD-S v1.6.0, corrected to them), in the DFT code (62 atoms): 109 s on 16 vCPUs (AMD EPYC).", "HSE06+D3(BJ) single point of a cluster on its slab, with the search for lower states, in the DFT code, 2 runs (61 to 62 atoms): 1,232 to 3,202 s each on 32 vCPUs (AMD EPYC 9755, Intel Xeon).", "r²SCAN+rVV10 single points of a cluster lifted off its slab, with the search for lower states, in the DFT code (2 atoms): 505 s on 8 vCPUs (AMD EPYC).", "r²SCAN+rVV10 relaxation of a clean slab (60 atoms): 111 s on 16 vCPUs (AMD EPYC).", "test of whether clusters break a slab's bonds, on the learned potential PET-MAD-S v1.6.0 (64 atoms): 154 s on 4 vCPUs (Intel Xeon).", "test of whether clusters break a slab's bonds, on the learned potential PET-OMat-S v1.0.0 (64 atoms): 106 s on 4 vCPUs (Intel Xeon).", "drawing of a cluster's random starts, 5 runs (61 to 63 atoms): 2 to 4 s each on 4 vCPUs (AMD EPYC, Intel Xeon).", "r²SCAN+rVV10 points that relax a cluster, with the search for lower states (first steps chosen on PET-OMat-S v1.0.0, corrected to them), in the DFT code (61 atoms): 392 s on 16 vCPUs (Intel Xeon 6975P-C).", "r²SCAN+rVV10 points that relax a cluster, with the search for lower states, in the DFT code (61 atoms): 361 s on 16 vCPUs (Intel Xeon).", "PBEsol relaxation of a clean slab, 2 runs (60 atoms): 14 to 120 s each on 16 vCPUs (AMD EPYC).", "PBEsol points that relax a cluster, with the search for lower states (first steps chosen on PET-OMat-S v1.0.0, corrected to them), in the DFT code (61 atoms): 93 s on 16 vCPUs (AMD EPYC).", "rev-vdW-DF2 relaxation of a clean slab, 2 runs (60 atoms): 21 to 249 s each on 16 vCPUs (AMD EPYC, Intel Xeon).", "rev-vdW-DF2 points that relax a cluster, with the search for lower states (first steps chosen on PET-OMat-S v1.0.0, corrected to them), in the DFT code (61 atoms): 164 s on 16 vCPUs (Intel Xeon 6975P-C).", "r²SCAN+rVV10 single point of a clean slab, with the search for lower states, in the DFT code (60 atoms): 118 s on 16 vCPUs (AMD EPYC).", "r²SCAN+rVV10 states of a free atom in the DFT code (1 atoms): 323 s on 8 vCPUs (AMD EPYC).", "r²SCAN+rVV10 relaxation of a bulk metal in the DFT code (1 atoms): 10 s on 8 vCPUs (AMD EPYC).", "r²SCAN+rVV10 single point of a clean slab, for its band edges, in the DFT code (60 atoms): 9 s on one H200.", "PBEsol single point of a clean slab, with the search for lower states, in the DFT code (60 atoms): 54 s on 16 vCPUs (AMD EPYC).", "PBEsol states of a free atom in the DFT code (1 atoms): 16 s on 8 vCPUs (AMD EPYC).", "PBEsol relaxation of a bulk metal in the DFT code (1 atoms): 7 s on 8 vCPUs (AMD EPYC).", "rev-vdW-DF2 single point of a clean slab, with the search for lower states, in the DFT code (60 atoms): 70 s on 16 vCPUs (AMD EPYC).", "rev-vdW-DF2 states of a free atom in the DFT code (1 atoms): 41 s on 8 vCPUs (AMD EPYC).", "rev-vdW-DF2 relaxation of a bulk metal in the DFT code (1 atoms): 9 s on 8 vCPUs (AMD EPYC).", "HSE06+D3(BJ) single point of a clean slab, with the search for lower states, in the DFT code (60 atoms): 43 s on one H200.", "HSE06+D3(BJ) states of a free atom in the DFT code (1 atoms): 63 s on 8 vCPUs (AMD EPYC).", "HSE06+D3(BJ) single point of a clean slab, for its band edges, in the DFT code (60 atoms): 15 s on one H200."]}